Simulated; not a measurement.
{"property": "nucleation of a metal on a surface: a small cluster, flat against heaped", "metal": "Ru", "atoms": 6, "substrate": "monolayer 1T-SnS₂", "series": ["Ru clusters on monolayer 1T-SnS₂, by the number of atoms", "Clusters of 6 atoms on monolayer 1T-SnS₂, by the metal", "Clusters of 6 Ru atoms, by the substrate"], "slab": "It's one free-standing layer. Its cell has 48 atoms.", "method": "Plane-wave PAW DFT, with a dipole correction, a 2×2 k-mesh and 0.03 eV of Gaussian smearing, from which the energies are extrapolated to none. r²SCAN+rVV10 (cutoff 450 eV) chose the structures. PBEsol (420 eV) and rev-vdW-DF2 (420 eV) relaxed those again wherever they give a value, with no wider search. Each of these has its own lattice constant. HSE06+D3(BJ) (420 eV) gives single points on r²SCAN+rVV10's structures. In the DFT code each final energy had a search for lower electronic states with collinear spins, which doesn't try every magnetic order. There is no spin–orbit, zero-point or thermal term, and no vibrations were calculated. The free atom is in each method's lowest state, which needn't be the real atom's.", "search": "The learned potentials PET-MAD-S v1.6.0 and PET-OMat-S v1.0.0 (with D3) and a third one relaxed 490 random, grown and altered starts, and any that split or came within 4.3 Å of its periodic image was dropped. r²SCAN+rVV10 at 450 eV on a 1×1 k-mesh shifted off Γ began to relax 22 of their low structures, and went on with 6, of which 3 had the full settings. A potential also chose some of the relaxations' steps, but every structure here ends on DFT's own forces (at most 0.06 eV/Å, or 0.08 in the other relaxed methods).", "definitions": "A cluster is heaped if an atom sits on top of others, or stands over 1.2 Å above one and clearly further from the slab, so an upright one counts. Any other is called flat, and can be tilted, puckered or even three-dimensional. Either may be a saddle. One under which a bond of the slab has parted counts apart, as reacted. Reactions, alloying and defects weren't searched for. But for their difference, the energies are of the lower of flat and heaped, and a positive binding is a gain.", "known_errors": "This method missed our own marks against measurements. In r²SCAN+rVV10, dimers' binding on metals had a median error of 47% (0.09 eV; always guessing the measured median gives 34%), too strong in 6 of 14, with the right sign in 10 of 11 changes over 0.1 eV. Lone atoms' binding, nearly all on metals, had a median error of 26% (0.53 eV; always guessing the measured median gives 15%), too strong in 21 of 26, with the right sign in 48 of 62 changes over 0.1 eV. Whether the flat cluster of six is the lower gave the observed wetting in 50 of 59 pairs, and wrongly said 'wets' in 9 and 'does not wet' in 0, while guessing that metals alone are wetted gets 50. No nitride, silica or passivated face was among these. A search of twice the effort from another seed, on 25 random pairs of this sort, ended over 0.1 eV lower for 8 of 129 structures and as much higher for 1 (by at most 1.2 eV, or 11% of that one's binding against free atoms). It found 6 forms that the first hadn't, and missed 3. With a denser mesh (and a metal one layer thicker) or a wider sheet, the binding per atom of 12 clusters of four against free atoms moved by at most 0.09 eV (2%). Heaped less flat moved by at most 0.11 eV (10% of its mean size), but for one case whose new search missed the lowest heap, by 2.0 eV.", "doubts": ["Some of these results are doubtful; see the notes after them."], "note": "Its flat form's atoms differ in height by 1.5 Å, so that form isn't a level layer.", "energies_eV": {"heaped less flat, for the whole cluster (positive if flat is lower)": {"r²SCAN+rVV10": -1.32, "PBEsol": -0.2, "HSE06+D3(BJ)": -1.46}, "binding per atom, against lone adatoms": {"r²SCAN+rVV10": -0.08, "PBEsol": -0.22}, "binding of the last atom, against a lone adatom": {"r²SCAN+rVV10": 0.16}, "energy per atom over the bulk metal": {"r²SCAN+rVV10": 1.95, "PBEsol": 1.82}, "binding per atom, against free atoms": {"r²SCAN+rVV10": 4.72, "PBEsol": 5.95, "HSE06+D3(BJ)": 4.23}}, "agreement_on_the_sign": {"heaped less flat, for the whole cluster (positive if flat is lower)": "all 3 methods agree", "binding per atom, against lone adatoms": "all 3 methods agree"}, "changes_of_form": ["In rev-vdW-DF2 the flat cluster reacted with the surface.", "In rev-vdW-DF2 the heaped cluster reacted with the surface.", "The methods' values for the flat cluster are of unlike magnetic states, whose atoms' moments sum to 6.6 μB in r²SCAN+rVV10, 0.1 μB in PBEsol, 0.0 μB in rev-vdW-DF2 and 7.3 μB in HSE06+D3(BJ)."], "reacted_over_the_lowest_intact_in_r²SCAN+rVV10_eV": -4.61, "structures_in_r²SCAN+rVV10": {"surface_cell_ang": [[14.62, 0.0], [7.31, 12.66]], "flat": {"shape": "three-dimensional", "raised_atoms": 0, "distances_between_neighbours_ang": [2.52, 2.52, 2.65, 2.65, 2.71, 2.71, 2.8, 2.99], "each_atom's_nearest_in_the_slab_ang": ["S 2.20, S 2.28, S 2.33", "S 2.41, S 2.43", "S 2.20, S 2.28, S 2.33", "S 2.20, S 2.29, S 2.42", "S 2.20, S 2.29, S 2.42", "S 2.33, S 2.33, S 2.56"], "heights_over_the_clean_slab's_highest_atom_but_H_ang": [0.26, 1.74, 0.26, 1.29, 1.28, 1.26], "largest_move_of_a_slab_atom_but_H_ang": 0.81, "bader_charge_e": 1.84, "atoms'_Hirshfeld_moments_muB": [0.3, 2.1, 0.3, 1.1, 1.1, 1.8], "moment_of_the_cell_muB": 7.1, "work_function_eV": 4.72, "binding_within_the_cluster_lifted_off_and_frozen_eV": 13.93, "binding_of_that_frozen_cluster_to_the_slab_eV": 13.09, "distance_to_its_periodic_image_ang": 9.8, "atoms_from_its_middle_ang": ["Ru 1.96 -0.60 -0.76", "Ru 2.41 1.39 0.72", "Ru 0.46 1.99 -0.76", "Ru -0.26 -1.77 0.28", "Ru -1.66 0.66 0.27", "Ru -2.91 -1.68 0.24"], "nearest_slab_atoms_ang": ["S -0.15 -0.09 -1.14", "S 1.71 -2.86 -0.60", "S -1.62 2.91 -0.61", "S -3.24 0.06 -1.28", "S -1.56 -2.84 -1.27", "S 2.40 3.28 -0.77", "S 4.05 0.42 -0.78", "Sn 0.33 2.31 -3.28", "Sn 2.17 -0.87 -3.28", "S -4.89 -2.83 -0.89"]}, "heaped": {"shape": "three-dimensional", "raised_atoms": 1, "distances_between_neighbours_ang": [2.35, 2.45, 2.48, 2.55, 2.58, 2.62, 2.63, 2.81, 3.12, 3.14, 3.2], "each_atom's_nearest_in_the_slab_ang": ["S 2.22, S 2.29, S 2.30, Sn 2.53", "S 2.19, S 2.39", "S 2.21, S 2.27, S 2.28, Sn 2.53", "S 2.20, S 2.35, S 2.41", "S 2.51, S 2.55", "S 2.96"], "heights_over_the_clean_slab's_highest_atom_but_H_ang": [1.47, 0.15, 1.35, 1.74, 2.78], "largest_move_of_a_slab_atom_but_H_ang": 0.9, "bader_charge_e": 1.4, "atoms'_Hirshfeld_moments_muB": [0.3, 0.9, 0.2, 0.2, 1.7, 2.0], "moment_of_the_cell_muB": 6.0, "highest_filled_and_lowest_empty_level_on_the_mesh_from_the_vacuum_eV": [-4.84, -4.58], "binding_within_the_cluster_lifted_off_and_frozen_eV": 16.57, "binding_of_that_frozen_cluster_to_the_slab_eV": 11.77, "distance_to_its_periodic_image_ang": 10.8, "atoms_from_its_middle_ang": ["Ru -1.39 -1.07 -1.09", "Ru 0.71 -1.98 0.19", "Ru 0.14 1.68 -1.13", "Ru 2.13 0.44 0.07", "Ru -1.74 0.92 0.46", "Ru 0.15 0.01 1.50"], "nearest_slab_atoms_ang": ["S 0.72 -0.44 -1.36", "S -1.74 2.96 -1.09", "S 2.20 2.62 -0.95", "S -3.45 -0.06 -1.11", "S -1.45 -3.37 -1.10", "S 3.83 -0.20 -1.41", "S 2.00 -3.28 -1.34", "Sn 0.23 1.95 -3.64", "Sn -1.59 -1.23 -3.61"]}, "reacted": {"shape": "three-dimensional", "distances_between_neighbours_ang": [2.61, 2.62, 2.72, 2.72, 2.87, 2.92], "each_atom's_nearest_in_the_slab_ang": ["S 2.27, S 2.29, Sn 2.61", "S 2.24, S 2.30, S 2.33", "S 2.25, S 2.32, S 2.38, S 2.47", "S 2.31, S 2.32, S 2.42, Sn 2.60", "S 2.19, S 2.32, S 2.32, Sn 2.47", "S 2.18, S 2.27, S 2.35"], "heights_over_the_clean_slab's_highest_atom_but_H_ang": [-0.7, -0.09, 0.64, -0.52, 0.44, 0.58], "slab_bonds_parted": {"S–Sn": 11}, "largest_move_of_a_slab_atom_but_H_ang": 1.55, "bader_charge_e": 1.59, "atoms'_Hirshfeld_moments_muB": [0.0, -0.1, 0.6, 0.0, 0.6, 0.5], "moment_of_the_cell_muB": 2.0, "highest_filled_and_lowest_empty_level_on_the_mesh_from_the_vacuum_eV": [-5.59, -5.15], "distance_to_its_periodic_image_ang": 7.9, "atoms_from_its_middle_ang": ["Ru 0.40 0.41 -0.76", "Ru -2.13 0.67 -0.15", "Ru 1.72 2.23 0.58", "Ru 3.32 0.35 -0.58", "Ru -3.71 -1.68 0.38", "Ru 0.40 -1.98 0.53"], "nearest_slab_atoms_ang": ["S -1.62 -1.25 0.88", "S 3.96 2.35 0.41", "S -0.06 -4.19 0.24", "S -0.54 2.32 0.05", "S 1.73 -0.11 1.03", "S -3.84 -3.99 0.30", "S -5.80 -0.70 0.14", "S -3.91 2.17 -0.08", "S 5.21 -0.87 0.29", "S 1.63 4.68 0.33", "Sn -3.78 -1.64 -2.09", "Sn -1.96 1.17 -2.66", "Sn 3.46 -2.05 -1.56", "Sn 1.85 1.11 -2.82", "Sn -0.01 -1.79 -2.10", "Sn 4.93 1.15 -2.55", "Sn 3.56 4.32 -1.26"]}}, "states_in_HSE06+D3(BJ)": {"flat": {"moment_of_the_cell_muB": 8.0, "highest_filled_and_lowest_empty_level_on_the_mesh_from_the_vacuum_eV": [-4.71, -4.57]}, "heaped": {"moment_of_the_cell_muB": 6.0, "highest_filled_and_lowest_empty_level_on_the_mesh_from_the_vacuum_eV": [-4.84, -4.32]}, "clean slab": {"band_edges_from_the_vacuum_on_a_3x3_mesh_through_Gamma_eV": [-7.41, -4.94]}, "D3's_part_of_heaped_less_flat_which_can_jump_with_coordination_eV": -0.02}, "lone_adatom": {"binding_against_the_free_atom_eV": {"r²SCAN+rVV10": 4.8, "PBEsol": 6.16, "rev-vdW-DF2": 5.66, "HSE06+D3(BJ)": 4.42}, "in_r²SCAN+rVV10": {"each_atom's_nearest_in_the_slab_ang": ["S 2.22, S 2.25, S 2.25, Sn 2.47"], "heights_over_the_clean_slab's_highest_atom_but_H_ang": [0.15], "largest_move_of_a_slab_atom_but_H_ang": 0.85, "bader_charge_e": 0.35, "atoms'_Hirshfeld_moments_muB": [0.0], "moment_of_the_cell_muB": 0.0, "highest_filled_and_lowest_empty_level_on_the_mesh_from_the_vacuum_eV": [-5.67, -5.18]}}, "free_atom's_unpaired_electrons": {"r²SCAN+rVV10": 4.0, "PBEsol": 4.0, "rev-vdW-DF2": 4.0, "HSE06+D3(BJ)": 4.0}, "bulk_metal_cohesive_energy_eV": {"r²SCAN+rVV10": 6.67, "PBEsol": 7.77, "rev-vdW-DF2": 7.16}, "clean_slab_in_r²SCAN+rVV10": {"band_edges_from_the_vacuum_on_a_3x3_mesh_through_Gamma_eV": [-7.12, -5.16]}, "other_runs": "Those of the lone adatom, the clean slab and the other references are in this pair's record of two atoms, and each smaller cluster's in its own.", "notes_on_the_results": {"doubts": ["With 2 Ru, a flat structure that was about 3.6 eV lower on the rough settings didn't keep that form as it was relaxed further. So the flat one that is left lies high, and the energies that would rest on it are left out.", "With 3 Ru, a heaped structure that was about 1.5 eV lower on the rough settings didn't keep that form as it was relaxed further. So the heaped one that is left lies high, and the energies that would rest on it are left out.", "With 6 Ru a learned potential gave a lower structure that came too near its periodic image, such as an endless chain, so a larger cell may hold a lower and longer shape.", "With 2, 3, 4, 5 and 6 Ru a reacted structure lies lower in r²SCAN+rVV10, so the intact ones that the energies use are only metastable.", "The program questioned the state or energy of the flat cluster in HSE06+D3(BJ) (gap_may_close) and the heaped cluster in HSE06+D3(BJ) (dispersion_reference_change)."]}, "run_times": ["relaxations with a learned potential, and not DFT, 5 runs (54 atoms): 1 to 27 s each on one shared H100.", "search for a cluster's structures on the learned potential PET-MAD-S v1.6.0 (54 atoms): 317 s on 8 vCPUs (Intel Xeon).", "search for a cluster's structures on the learned potential PET-OMat-S v1.0.0 (54 atoms): 244 s on 8 vCPUs (Intel Xeon).", "r²SCAN+rVV10 points of a first look at a cluster, in the DFT code, 10 runs (54 atoms): 202 to 1,440 s each on 8 vCPUs (AMD EPYC, Intel Xeon).", "r²SCAN+rVV10 points of a first look at a cluster (first steps chosen on PET-MAD-S v1.6.0, corrected to them), in the DFT code, 8 runs (54 atoms): 308 to 1,515 s each on 8 vCPUs (AMD EPYC, Intel Xeon).", "r²SCAN+rVV10 points of a first look at a cluster (first steps chosen on PET-OMat-S v1.0.0, corrected to them), in the DFT code, 4 runs (54 atoms): 268 to 799 s each on 8 vCPUs (AMD EPYC, Intel Xeon).", "r²SCAN+rVV10 points that relax a cluster, in the DFT code, 4 runs (54 atoms): 148 to 2,940 s each on 8 vCPUs (AMD EPYC, AMD EPYC 9755, Intel Xeon).", "r²SCAN+rVV10 points that relax a cluster (first steps chosen on PET-MAD-S v1.6.0, corrected to them), in the DFT code (54 atoms): 935 s on 8 vCPUs (Intel Xeon).", "r²SCAN+rVV10 points that relax a cluster (first steps chosen on PET-OMat-S v1.0.0, corrected to them), in the DFT code (54 atoms): 334 s on 8 vCPUs (AMD EPYC 9755).", "r²SCAN+rVV10 points that relax a cluster, with the search for lower states, in the DFT code, 2 runs (54 atoms): 1,554 to 1,736 s each on 16 vCPUs (Intel Xeon).", "r²SCAN+rVV10 points that relax a cluster, with the search for lower states (first steps chosen on PET-OMat-S v1.0.0, corrected to them), in the DFT code (54 atoms): 971 s on 16 vCPUs (Intel Xeon).", "PBEsol points that relax a cluster, with the search for lower states, in the DFT code (54 atoms): 527 s on 16 vCPUs (Intel Xeon 6975P-C).", "rev-vdW-DF2 points that relax a cluster, with the search for lower states, in the DFT code, 2 runs (54 atoms): 424 to 1,221 s each on 16 vCPUs (AMD EPYC 9755, Intel Xeon).", "HSE06+D3(BJ) single point of a cluster on its slab, with the search for lower states, in the DFT code, 2 runs (54 atoms): 3,072 to 4,090 s each on 32 vCPUs (Intel Xeon).", "r²SCAN+rVV10 single points of a cluster lifted off its slab, with the search for lower states, in the DFT code, 2 runs (6 atoms): 326 to 666 s each on 8 vCPUs (AMD EPYC, Intel Xeon).", "PBEsol points that relax a cluster, with the search for lower states (first steps chosen on PET-OMat-S v1.0.0, corrected to them), in the DFT code (54 atoms): 542 s on 16 vCPUs (AMD EPYC 9755).", "rev-vdW-DF2 points that relax a cluster, with the search for lower states (first steps chosen on PET-OMat-S v1.0.0, corrected to them), in the DFT code (54 atoms): 342 s on 16 vCPUs (AMD EPYC)."]}